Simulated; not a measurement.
{"material": "Ia-3 Dy₂O₃(110) on P-43m Cu₃VS₄(110)", "family": "junctions of semiconductors and insulators", "design": {"substrate": "Cu3VS4", "film": "Dy2O3", "fit": 1}, "method": "One abrupt interface between two stoichiometric slabs in vacuum, at 0 K, with the film strained to the substrate. Indices are on the axes of each space group's standard setting. Each crystal was relaxed beforehand in r²SCAN+rVV10 in VASP. The learned potential PET-MAD ranked its faces and endings, and with D3 chose the arrangement, and but for magnetic metals and some other magnets set the film's thinning and inner displacements and each slab's far face, which DFT holds as they are. r²SCAN+rVV10 in our DFT code (PAW, 480 eV, dipole correction) relaxed up to 6 Å on each side of the interface, and the same atoms of each slab alone, for up to three pairs of endings. The values are those of the pair with the highest work of separation less the cost of its two cuts, which is the potential's less what the bare slabs gain in DFT. Band edges are those of the unstrained bulk crystals in HSE06, plus any spin–orbit shift from r²SCAN in VASP, lined up by the atoms' potentials in each slab's middle, and followed to the interface along any field there.", "check_against_measurements": {"summary": "The valence offsets were compared with published measurements on 103 pairs, whatever face was measured, and the conduction offsets on 40, many of them derived from measured gaps. They were 0.91 and 0.93 eV off (root mean square). Half of the valence offsets were within 0.38 eV, but 19 missed by over 1 eV, and the worst by 3.9 eV. Sorted afterwards, those with a face that is said to be made neutral by a partly filled plane, or with a warning of a field, did no better than predicting no change, and those with a gap of over 6 eV were about 1.2 eV off. The work and the dipole are unchecked. About a fifth of the library was added after this comparison: most of its magnets, ordered alloys and semimetals, every crystal of over 24 atoms, and those with Pr, Nd or a noble gas.", "properties": {"valence offset": {"bar": "missed, with a mean error in a change of 0.92 eV, against a bar of 0.35 and 1.76 for predicting no change", "least_change_taken_as_resolved": "0.95 eV"}, "conduction offset": {"bar": "missed, with a mean error in a change of 0.70 eV, against a bar of 0.35 and 1.42 for predicting no change", "least_change_taken_as_resolved": "0.95 eV"}}}, "known_limit": "Where our DFT code holds a lanthanide's 4f shell in the core, it uses pslibrary's PAW files with an added f projector. That projector was set by agreement with VASP, so a repeat in VASP isn't wholly independent.", "warnings": ["The 4f electrons of Dy are held in the core, as for a trivalent atom, by pslibrary's PAW files with an added f projector that was set by agreement with VASP.", "Only those faces of Dy₂O₃ that have small cells were tried, so it may have one of lower energy.", "Nothing tests how far the two crystals would react in time, or whether this interface could be grown. Other faces, endings or oxygen contents can give very different values."], "caution": "Some of these results are doubtful; see the notes after them.", "substrate": {"formula": "Cu3VS4", "space_group": "P-43m", "lattice_lengths_A": [5.342, 5.342, 5.342], "face": "(110)", "cells_in_the_ending": 1, "outer_planes_before_relaxing": "CuS, CuVS₂ at 1.9 Å (the cut goes through a plane of Cu₂S₂, and leaves it partly filled, with CuS)", "on_the_relaxed_bare_face": "each element's outermost atom lies at a depth of 0.0 Å for S, 0.3 Å for Cu and 1.8 Å for V", "hse06_gap_eV": 2.0, "r2scan_rvv10_gap_without_spin_orbit_coupling_eV": 1.19, "spin_orbit_coupling_included": true, "bare_ionisation_energy_eV": 5.3, "bare_electron_affinity_eV": 3.29}, "film": {"formula": "Dy2O3", "space_group": "Ia-3", "lattice_lengths_A": [10.57, 10.57, 10.57], "face": "(110)", "cells_in_the_ending": 1, "outer_planes_before_relaxing": "Dy₃O₃, DyO₃ at 0.4 Å, DyO₃ at 1.9 Å, Dy₃O₂ at 2.2 Å", "on_the_relaxed_bare_face": "each element's outermost atom lies at a depth of 0.0 Å for O and 0.1 Å for Dy", "note": "The lattice lengths are the unstrained crystal's, and the bare levels the strained film's.", "hse06_gap_eV": 5.49, "r2scan_rvv10_gap_without_spin_orbit_coupling_eV": 4.43, "spin_orbit_coupling_included": true, "bare_ionisation_energy_eV": 5.89, "bare_electron_affinity_eV": 0.39}, "fit": "1 cell of Dy₂O₃(110) on 2 of Cu₃VS₄(110), with [1-11] along [1-11], in 80.7 Å² and 196 atoms; the film is strained by +1.1% and +1.1% in the plane and −0.8% along its normal", "values": {"valence_offset_eV": -1.94, "conduction_offset_eV": 1.55, "work_of_separation_J_per_m2": 1.13, "shortest_distance_across_A": 1.84, "interface_dipole_eV": -1.35, "alignment": "straddling (type I), with the lower conduction edge in Cu₃VS₄ and the higher valence edge in Cu₃VS₄"}, "standard_errors": {"work_of_separation_J_per_m2": 0.02, "valence_offset_eV": 0.03, "conduction_offset_eV": 0.03, "interface_dipole_eV": 0.12, "shortest_distance_across_A": 0.02}, "definitions": {"valence_offset_eV": "The film's valence edge less the substrate's.", "conduction_offset_eV": "The film's conduction edge less the substrate's.", "work_of_separation_J_per_m2": "The energy to part the interface into two relaxed slabs, with the film still strained.", "shortest_distance_across_A": "The shortest distance between an atom of the substrate and one of the film.", "interface_dipole_eV": "How far joining raises the film's levels against the substrate's, from where a common vacuum level puts them.", "standard_errors": "Rough allowances for tied endings, a field in a slab, charge in r²SCAN's bands or a semimetal's gap on the k-mesh. They aren't statistical, and leave out the method's own error."}, "search": ["the learned potential PET-MAD, with D3's dispersion, relaxed 64 placings of 2 pairs of endings, and has a work of separation of 1.14 J/m² for this one", "Cu₃VS₄ ends, before relaxing and in one cell of its face, in CuS, CuVS₂ at 1.9 Å (the cut goes through a plane of Cu₂S₂, and leaves it partly filled, with CuS)", "Dy₂O₃ ends, before relaxing and in one cell of its face, in Dy₃O₃, DyO₃ at 0.4 Å, DyO₃ at 1.9 Å, Dy₃O₂ at 2.2 Å", "the potential has no spin, and was given Y in place of Dy"], "other_endings": ["in the same DFT with Dy₂O₃ ending in DyO₃, Dy₃O₂ at 0.4 Å, O at 0.6 Å, Dy₃O₃ at 2.1 Å, which ranks 0.04 J/m² behind: valence offset −1.88 eV, conduction offset +1.61 eV, dipole −1.10 eV and work of separation 1.09 J/m², with a bare ionisation energy of 6.08 eV for Dy₂O₃ and O–Cu nearest across (its joined cell's furthest atom, of S, moved 0.86 Å)", "another pair of endings ties with the first, in this ranking or in the potential's alone, so its values could have come first"], "bonding": "shortest distance across 1.84 Å (O–Cu, the film's atom first); contacts within 1.17 times their covalent radii and 0.7 Å of both atoms' shortest: O–Cu 3.7 per nm² at 1.84–2.13 Å, Dy–S 2.5 per nm² at 2.71–2.83 Å", "structure": {"cell_A": [[5.342, 7.555, 0.0], [-5.342, 7.555, 0.0], [0.0, 0.0, 56.0]], "symbols": "Cu S Cu V S S S Cu Cu S Cu V S S S Cu Cu S Cu V S S S Cu Cu S Cu V S S S Cu Cu S Cu V S S S Cu Cu S Cu V S S S Cu Cu S Cu V S S S Cu Cu S Cu V S S S Cu Cu S Cu V S S S Cu Cu S Cu V S S S Cu Cu S Cu V S S S Cu Cu S Cu V S S S Cu O Dy O O Dy Dy O O Dy O Dy O O O Dy Dy O O O Dy O Dy O O Dy Dy O O Dy O Dy O O O Dy Dy O O O Dy O Dy O O Dy Dy O O Dy O Dy O O O Dy Dy O O O Dy O Dy O O Dy Dy O O Dy O Dy O O O Dy Dy O O O Dy O Dy O O Dy Dy O O Dy O Dy O O O Dy Dy O O O Dy", "substrate_atoms": 96, "positions_from_the_learned_potential_A": [[-2.44, 9.54, 7.75], [-1.39, 7.68, 7.39], [-0.0, 0.02, 9.2], [-2.67, 7.54, 9.2], [-3.98, 9.42, 9.28], [1.43, 5.79, 9.16], [-1.4, 7.52, 11.0], [2.63, 5.66, 11.09], [-2.65, 9.42, 11.13], [-1.4, 11.33, 11.21], [0.0, 3.78, 13.0], [2.67, 3.78, 13.0], [1.4, 5.58, 13.0], [1.4, 1.98, 13.0], [-1.4, 11.33, 14.81], [-2.67, 9.44, 14.89], [2.67, 5.67, 14.89], [-1.4, 7.55, 14.98], [0.0, 0.0, 16.78], [-2.67, 7.55, 16.78], [-3.95, 9.36, 16.78], [1.4, 5.75, 16.78], [-1.4, 7.55, 18.58], [2.67, 5.67, 18.67], [-2.67, 9.44, 18.67], [-1.4, 11.33, 18.76], [0.0, 3.78, 20.56], [2.67, 3.78, 20.56], [1.4, 5.58, 20.56], [1.4, 1.98, 20.56], [-1.4, 11.33, 22.36], [-2.67, 9.44, 22.45], [2.67, 5.67, 22.45], [-1.4, 7.55, 22.54], [0.0, 15.09, 24.36], [-2.65, 7.54, 24.36], [-3.93, 9.34, 24.36], [1.38, 5.77, 24.28], [-1.35, 7.55, 26.14], [2.68, 5.64, 26.11], [-2.6, 9.44, 26.22], [-1.33, 11.36, 26.23], [0.06, 3.54, 28.07], [-2.62, 11.38, 28.0], [1.25, 5.5, 27.87], [-3.67, 9.51, 28.22], [-1.37, 11.81, 29.73], [2.19, 5.6, 29.79], [2.9, 9.54, 7.75], [3.96, 7.68, 7.39], [-0.0, 7.58, 9.2], [2.67, 7.54, 9.2], [1.36, 9.42, 9.28], [-3.92, 5.79, 9.16], [3.94, 7.52, 11.0], [-2.71, 5.66, 11.09], [2.69, 9.42, 11.13], [-1.4, 3.78, 11.21], [-0.0, 11.33, 13.0], [-2.67, 3.78, 13.0], [1.4, 13.13, 13.0], [1.4, 9.53, 13.0], [-1.4, 3.78, 14.81], [2.67, 9.44, 14.89], [-2.67, 5.67, 14.89], [3.95, 7.55, 14.98], [0.0, 7.55, 16.78], [2.67, 7.55, 16.78], [1.4, 9.36, 16.78], [-3.95, 5.75, 16.78], [3.95, 7.55, 18.58], [-2.67, 5.67, 18.67], [2.67, 9.44, 18.67], [-1.4, 3.78, 18.76], [-0.0, 11.33, 20.56], [-2.67, 3.78, 20.56], [1.4, 13.13, 20.56], [1.4, 9.53, 20.56], [-1.4, 3.78, 22.36], [2.67, 9.44, 22.45], [-2.67, 5.67, 22.45], [3.95, 7.55, 22.54], [0.01, 7.57, 24.31], [2.66, 7.57, 24.32], [1.38, 9.37, 24.33], [-3.92, 5.73, 24.4], [3.91, 7.56, 26.14], [-2.62, 5.66, 26.32], [2.55, 9.41, 26.28], [-1.44, 3.69, 26.35], [0.1, 11.57, 28.02], [-2.6, 3.69, 28.2], [-3.62, 5.65, 28.41], [1.31, 9.62, 28.2], [-1.31, 3.26, 29.89], [-2.32, 5.26, 30.38], [1.65, 4.04, 48.61], [2.98, 9.22, 48.41], [1.53, 7.6, 48.55], [-3.08, 7.84, 48.38], [2.92, 5.78, 48.24], [-2.4, 5.8, 48.21], [-1.53, 3.75, 48.33], [-0.95, 11.68, 48.03], [-2.41, 9.92, 48.07], [4.32, 7.65, 48.0], [0.25, 4.12, 46.91], [-3.86, 5.57, 46.69], [1.91, 9.65, 46.62], [-1.0, 6.09, 46.63], [0.62, 7.7, 46.53], [-4.66, 7.71, 46.61], [-0.97, 9.28, 46.39], [1.86, 5.72, 46.33], [1.47, 2.28, 46.38], [0.26, 11.23, 46.29], [4.39, 7.79, 44.98], [-2.37, 5.54, 44.85], [-0.87, 3.75, 44.91], [-1.32, 11.63, 44.72], [-2.37, 9.59, 44.64], [2.99, 9.58, 44.63], [-3.4, 7.54, 44.58], [1.5, 7.86, 44.41], [2.99, 6.06, 44.42], [1.6, 11.4, 44.32], [-5.03, 7.94, 43.03], [-0.84, 9.35, 42.96], [-1.28, 5.89, 42.95], [1.6, 2.35, 42.86], [-0.02, 3.91, 42.8], [-0.03, 11.47, 42.8], [1.6, 5.48, 42.73], [-1.28, 1.95, 42.64], [-0.84, 13.6, 42.63], [0.32, 7.44, 42.56], [1.6, 11.56, 41.26], [-2.34, 9.33, 41.18], [-3.84, 7.52, 41.17], [1.94, 7.85, 41.04], [-2.35, 5.8, 40.94], [2.99, 5.8, 40.94], [-1.3, 11.31, 40.85], [-0.87, 4.09, 40.71], [2.98, 9.83, 40.71], [-0.97, 7.6, 40.62], [0.32, 11.72, 39.32], [1.47, 5.57, 39.26], [-3.43, 9.67, 39.25], [-0.97, 13.68, 39.16], [-4.69, 7.7, 39.09], [0.67, 7.7, 39.09], [-0.97, 1.71, 39.02], [-3.42, 5.72, 38.93], [1.48, 9.82, 38.92], [0.32, 3.67, 38.86], [-0.97, 7.78, 37.55], [2.98, 5.55, 37.47], [-0.87, 11.3, 37.47], [-1.31, 4.07, 37.33], [2.99, 9.58, 37.24], [-2.35, 9.58, 37.24], [1.94, 7.54, 37.14], [-3.84, 7.86, 37.01], [-2.35, 6.06, 37.0], [1.6, 3.83, 36.92], [0.3, 7.95, 35.61], [-0.82, 1.77, 35.54], [4.07, 5.91, 35.54], [1.61, 9.91, 35.44], [-0.01, 11.46, 35.39], [-0.03, 3.93, 35.39], [-3.74, 5.48, 35.31], [-1.32, 9.51, 35.22], [-0.86, 6.05, 35.21], [-5.01, 7.44, 35.16], [1.6, 4.09, 33.84], [3.02, 9.33, 33.73], [1.52, 7.5, 33.8], [-3.41, 7.79, 33.57], [3.02, 5.82, 33.52], [-2.34, 5.77, 33.47], [-1.3, 3.76, 33.46], [-0.84, 11.66, 33.31], [-2.39, 9.83, 33.23], [4.43, 7.59, 33.1], [0.34, 4.17, 31.97], [-3.86, 5.54, 31.77], [1.87, 9.59, 31.91], [-0.96, 6.09, 31.74], [0.61, 7.72, 31.77], [-4.6, 7.7, 31.73], [-0.88, 9.27, 31.84], [1.88, 5.84, 31.58], [1.25, 2.21, 31.7], [0.41, 11.08, 31.61]], "relaxed_positions_A": [[-2.44, 9.54, 7.75], [-1.39, 7.68, 7.39], [0.0, 0.02, 9.2], [-2.67, 7.54, 9.2], [-3.98, 9.42, 9.28], [1.43, 5.79, 9.16], [-1.4, 7.52, 11.0], [2.63, 5.66, 11.09], [-2.65, 9.42, 11.13], [-1.4, 11.33, 11.21], [0.0, 3.78, 13.0], [2.67, 3.78, 13.0], [1.4, 5.58, 13.0], [1.4, 1.98, 13.0], [-1.4, 11.33, 14.81], [-2.67, 9.44, 14.89], [2.67, 5.67, 14.89], [-1.4, 7.55, 14.98], [0.0, 0.0, 16.78], [-2.67, 7.55, 16.78], [-3.95, 9.36, 16.78], [1.4, 5.75, 16.78], [-1.4, 7.55, 18.58], [2.67, 5.67, 18.67], [-2.67, 9.44, 18.67], [-1.4, 11.33, 18.76], [0.0, 3.78, 20.56], [2.67, 3.78, 20.56], [1.4, 5.58, 20.56], [1.4, 1.98, 20.56], [-1.4, 11.33, 22.36], [-2.67, 9.44, 22.45], [2.67, 5.67, 22.45], [-1.4, 7.55, 22.54], [-0.0, 15.1, 24.36], [-2.66, 7.55, 24.35], [-3.93, 9.34, 24.34], [1.37, 5.77, 24.29], [-1.35, 7.56, 26.13], [2.66, 5.67, 26.13], [-2.58, 9.46, 26.18], [-1.34, 11.4, 26.2], [0.03, 3.58, 28.05], [-2.65, 11.38, 27.97], [1.24, 5.54, 27.91], [-3.75, 9.52, 28.11], [-1.43, 11.64, 29.73], [2.25, 5.56, 29.81], [2.9, 9.54, 7.75], [3.96, 7.68, 7.39], [0.0, 7.58, 9.2], [2.67, 7.54, 9.2], [1.36, 9.42, 9.28], [-3.92, 5.79, 9.16], [3.94, 7.52, 11.0], [-2.71, 5.66, 11.09], [2.69, 9.42, 11.13], [-1.4, 3.78, 11.21], [0.0, 11.33, 13.0], [-2.67, 3.78, 13.0], [1.4, 13.13, 13.0], [1.4, 9.53, 13.0], [-1.4, 3.78, 14.81], [2.67, 9.44, 14.89], [-2.67, 5.67, 14.89], [3.95, 7.55, 14.98], [0.0, 7.55, 16.78], [2.67, 7.55, 16.78], [1.4, 9.36, 16.78], [-3.95, 5.75, 16.78], [3.95, 7.55, 18.58], [-2.67, 5.67, 18.67], [2.67, 9.44, 18.67], [-1.4, 3.78, 18.76], [0.0, 11.33, 20.56], [-2.67, 3.78, 20.56], [1.4, 13.13, 20.56], [1.4, 9.53, 20.56], [-1.4, 3.78, 22.36], [2.67, 9.44, 22.45], [-2.67, 5.67, 22.45], [3.95, 7.55, 22.54], [-0.0, 7.57, 24.31], [2.65, 7.58, 24.32], [1.37, 9.37, 24.31], [-3.92, 5.75, 24.4], [3.9, 7.58, 26.14], [-2.63, 5.68, 26.33], [2.55, 9.45, 26.25], [-1.44, 3.72, 26.32], [0.07, 11.56, 28.03], [-2.63, 3.7, 28.19], [-3.65, 5.65, 28.41], [1.29, 9.62, 28.14], [-1.32, 3.3, 29.87], [-2.32, 5.27, 30.38], [1.66, 4.03, 48.61], [2.99, 9.22, 48.41], [1.54, 7.59, 48.54], [-3.07, 7.83, 48.38], [2.93, 5.77, 48.24], [-2.39, 5.8, 48.21], [-1.52, 3.74, 48.33], [-0.94, 11.67, 48.03], [-2.4, 9.91, 48.07], [4.33, 7.65, 48.0], [0.26, 4.11, 46.9], [-3.85, 5.56, 46.69], [1.92, 9.64, 46.62], [-0.99, 6.08, 46.63], [0.63, 7.69, 46.52], [-4.65, 7.7, 46.61], [-0.96, 9.27, 46.39], [1.87, 5.71, 46.33], [1.48, 2.27, 46.38], [0.27, 11.22, 46.29], [4.4, 7.78, 44.98], [-2.36, 5.53, 44.85], [-0.86, 3.74, 44.9], [-1.31, 11.63, 44.72], [-2.36, 9.58, 44.64], [3.0, 9.57, 44.63], [-3.39, 7.53, 44.58], [1.51, 7.85, 44.41], [3.0, 6.06, 44.42], [1.61, 11.4, 44.32], [-5.02, 7.94, 43.03], [-0.83, 9.34, 42.96], [-1.27, 5.88, 42.95], [1.61, 2.34, 42.86], [-0.01, 3.91, 42.79], [-0.02, 11.46, 42.79], [1.61, 5.48, 42.72], [-1.27, 1.94, 42.63], [-0.83, 13.59, 42.63], [0.33, 7.44, 42.56], [1.61, 11.55, 41.26], [-2.33, 9.32, 41.17], [-3.83, 7.52, 41.17], [1.95, 7.84, 41.03], [-2.34, 5.8, 40.94], [3.0, 5.8, 40.94], [-1.29, 11.31, 40.85], [-0.86, 4.08, 40.71], [2.99, 9.83, 40.7], [-0.96, 7.6, 40.62], [0.33, 11.71, 39.32], [1.48, 5.56, 39.25], [-3.42, 9.66, 39.25], [-0.96, 13.68, 39.15], [-4.68, 7.69, 39.09], [0.68, 7.69, 39.09], [-0.96, 1.7, 39.02], [-3.41, 5.71, 38.93], [1.49, 9.81, 38.92], [0.33, 3.66, 38.85], [-0.96, 7.78, 37.55], [2.99, 5.55, 37.47], [-0.86, 11.3, 37.46], [-1.3, 4.07, 37.32], [3.0, 9.58, 37.23], [-2.34, 9.58, 37.23], [1.95, 7.53, 37.14], [-3.83, 7.86, 37.0], [-2.34, 6.05, 37.0], [1.61, 3.82, 36.92], [0.31, 7.95, 35.62], [-0.81, 1.77, 35.56], [4.09, 5.9, 35.55], [1.62, 9.9, 35.44], [-0.0, 11.45, 35.4], [-0.03, 3.92, 35.4], [-3.73, 5.47, 35.32], [-1.31, 9.5, 35.23], [-0.84, 6.04, 35.21], [-5.0, 7.42, 35.17], [1.6, 4.09, 33.84], [3.04, 9.32, 33.75], [1.53, 7.49, 33.81], [-3.4, 7.78, 33.58], [3.03, 5.8, 33.54], [-2.33, 5.76, 33.49], [-1.28, 3.75, 33.47], [-0.83, 11.65, 33.32], [-2.38, 9.82, 33.24], [4.43, 7.59, 33.13], [0.35, 4.17, 31.99], [-3.87, 5.54, 31.81], [1.88, 9.58, 31.93], [-0.94, 6.08, 31.77], [0.64, 7.7, 31.8], [-4.6, 7.68, 31.78], [-0.86, 9.26, 31.87], [1.91, 5.83, 31.6], [1.25, 2.19, 31.73], [0.43, 11.08, 31.62]], "largest_force_eV_per_A": 0.034}, "notes_on_the_results": {"warnings": ["Cu₃VS₄'s bare levels, and so the dipole, are those of its partly filled plane, and may be far from a real surface's. So may the line-up, where the crystals hardly bond."]}, "run_times": ["structure search with the learned potential PET-MAD and D3 (196 atoms): 582 s on 16 vCPUs (AMD EPYC).", "r²SCAN+rVV10 potentials and edges of a bulk crystal in our DFT code, 2 runs (8 to 40 atoms): 8 to 9 s each on 16 vCPUs (AMD EPYC).", "HSE06 band edges of a bulk crystal in our DFT code (8 atoms): 13 s on 16 vCPUs (AMD EPYC).", "HSE06 band edges of a bulk crystal in our DFT code (40 atoms): 116 s on 60 vCPUs (AMD EPYC).", "r²SCAN+rVV10 relaxation of a slab in our DFT code, 5 runs (96 to 196 atoms): 51 to 878 s each on 16 vCPUs (AMD EPYC, Intel Xeon).", "r²SCAN+rVV10 single point of a slab in our DFT code, 2 runs (196 atoms): 430 to 436 s each on 60 vCPUs (Intel Xeon).", "r²SCAN+rVV10 single point of a slab in our DFT code, 3 runs (96 to 100 atoms): 80 to 176 s each on 16 vCPUs (AMD EPYC, Intel Xeon)."]}